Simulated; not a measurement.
{"formula": "RhPt3Si4", "space_group": "Pm", "property": "orbital make-up of the electronic states", "method": {"name": "r²SCAN, with Löwdin's projections of the states", "program": "our DFT code", "known_error": "In our tests on 61 crystals, our DFT code and VASP agreed within 0.05 eV on a centre and 1 point on a share nine times in ten, but another choice of orbitals often changes a share by 10 to 60% of itself, and typically moves a centre by 0.1 eV, or by 0.3 for an early metal's d and 0.7 for a metal's p."}, "notes": ["Our DFT code projects the states on free atoms' orbitals, made orthogonal by Löwdin's method, and our own script averages over energy, so counts and shares are approximate.", "A shell's centre is the mean energy of the middle 80% of its filled states, over all its element's atoms, and its marks are the means around their 10% and 90% points. Its count includes its share of the bonds, so a formally empty shell has one too.", "Energies are from the Fermi level, and states are counted down to −12 eV, or −17 for Si 3p. A shell may have gaps between its marks, so its centre is a mean and needn't be a level. Weight in a distant band can pull a mark far out, and the centre too.", "Densities of states are of both spins, and are converged to about 5%, except beside narrow peaks and in dips. Those at the Fermi level are averaged over about 0.1 eV, so beside a steep edge they take in its tail.", "The rest of the states lies in shells that aren't named, such as most elements' outer s, or in no orbital, as between the atoms. Most metals' empty p shells aren't projected on, so their neighbours' counts and shares take in part of that weight.", "These states are calculated without spin–orbit coupling, which would split Pt 5d."], "structure": {"cell": {"a": 5.514, "b": 3.553, "c": 6, "beta": 90.31}, "sites": [["Rh", "1a", 0, 0, 0], ["Pt", "1a", 0.4992, 0, 0.1079], ["Pt", "1b", 0.493, 0.5, 0.499], ["Pt", "1b", 0.9945, 0.5, 0.6117], ["Si", "1a", 0.3144, 0, 0.7271], ["Si", "1a", 0.826, 0, 0.3779], ["Si", "1b", 0.1707, 0.5, 0.219], ["Si", "1b", 0.6844, 0.5, 0.8892]], "relaxed_in": "r²SCAN", "starting_structure": "a guess, made by putting other elements into another crystal's structure, and relaxing or resizing it with learned potentials"}, "values": {"filled_shells": {"Rh 4d": {"electrons_per_atom": 8.4, "centre_eV": -3.72, "lower_mark_eV": -6.6, "upper_mark_eV": -1.7}, "Pt 5d": {"electrons_per_atom": 8.9, "centre_eV": -5.0, "lower_mark_eV": -7.6, "upper_mark_eV": -2.6}, "Si 3p": {"electrons_per_atom": 2.7, "centre_eV": -5.01, "lower_mark_eV": -9.0, "upper_mark_eV": -1.4}}, "states_at_the_fermi_level_per_eV_per_atom": 0.22, "mean_states_per_eV_per_atom_in_ranges_from_the_fermi_level": {"−1.5 to 0 eV": 0.23, "−0.3 to 0 eV": 0.21, "0 to 0.3 eV": 0.22, "0 to 1.5 eV": 0.28}, "shares_at_the_fermi_level_percent": {"Si 3p": 33, "Pt 5d": 32, "Rh 4d": 17, "the rest": 18}, "states_at_the_fermi_level_per_eV_per_atom_of_its_element": {"Rh 4d": 0.3, "Pt 5d": 0.19, "Si 3p": 0.15}}, "ground_state": {"method": "r²SCAN", "program": "our DFT code", "energy_above_hull_meV_per_atom": 0, "magnetic_order": "none"}, "notes_on_the_results": {"notes": ["Within 1.5 eV of the Fermi level the density of states, per eV and atom and averaged over about 0.1 eV, is highest (0.52) at the lower end of that range. Within 1.5 eV of the Fermi level it is lowest (0.14) at −0.80 eV."]}, "run_times": {"this_property": ["Our DFT code, r²SCAN single point with density of states (8 atoms, 420 k-points, 2,508-point k-mesh for the density of states): 59 s on 16 vCPUs (AMD EPYC)."]}}